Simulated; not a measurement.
{"title": "Ar dissolved in IrAl, between its sites and at its vacancies", "series": ["Ar in intermetallic compounds, at vacancies", "Ar in intermetallic compounds, between the sites", "Light impurities in IrAl, at Al vacancies", "Light impurities in IrAl, at Ir vacancies", "Light impurities in IrAl, between the sites"], "method": "Plane-wave PAW DFT in VASP 6.6.1, in a neutral periodic cell of the ideal crystal, of fixed size, with no spin–orbit coupling. The supercells have no spin, though PBEsol tested the guest's main structures for a moment. The learned potentials PET-OMat-S 1.0 and PET-MAD-S 1.6 proposed structures and shaped the optimiser's steps, and give none of the values. r²SCAN relaxed them with quicker settings: a coarse 2×2×2 k-mesh, a smearing of 0.2 eV, a cutoff of 400 eV, and softer PAW datasets, some with fewer semicore shells. Those also gave the guest's force constants, by central differences with the host held still. Its final energies are single points at 500 eV, with the recommended or harder datasets, on a 5×5×5 mesh in the coarse mesh's density (Harris's energy), extrapolated from a smearing of 0.1 eV to none. For those each structure was given any symmetry that it had within 0.1 Å, and stretched to those datasets' lattice, which was relaxed at 800 eV. r²SCAN+rVV10, PBEsol and RPBE gave single points at those structures on the coarse mesh, stretched to each one's own lattice (for r²SCAN+rVV10 only to first order, by the pressure), and take r²SCAN's correction for the mesh and its force constants. Each relaxed its own gases and elements.", "search": "Each potential relaxed the guest from starts all over the crystal and within 2.8 Å of each vacancy, and shook the lowest forms. Forms with a neighbour of another element in the vacancy, and the guest at that neighbour's site, were also sought. r²SCAN screened the unlike low ones by single points, and relaxed the likeliest. A lower form can be missed, and the guest meets no other defect or guest. Twenty random cases were searched again, harder and from another seed but with the same potentials. They gave no lower interstitial, and one trap that was 0.04 eV lower. ", "definitions": "A solution energy is that of putting one guest atom in the crystal, in the lowest form found, and is positive where that costs energy. It's static unless it has the zero-point energies, of the guest and the gas alone. At a vacancy the guest may take the empty site or lie beside it, and the removed atom joins its own pure element (face-centred cubic Al; face-centred cubic Ir), so those energies are lower in a crystal that is poor in that element, and the sites are not for one equilibrium. A binding energy is that gained when an interstitial guest meets a vacancy that is already there. A solubility is the guests per host atom in equilibrium with 1 bar of each named gas, for an ideal gas and guests that don't meet. Above about −2 it only says how far the guest's activity must fall for the solution to be dilute, and any compound that the guest forms with the host would cap it. Values at a temperature count the guest's own harmonic vibrations and its equivalent places, but not the host's vibrations, expansion, melting or changes of phase, which can be worth a decade or two. A relaxation volume is the defect's swelling of the crystal at a fixed shape: the rise in the cell's pressure times its volume, over the bulk modulus for an even scaling of the perfect crystal. A free crystal's can differ much where the crystal is anisotropic or its atoms shift under pressure, and a small one even in sign. The strain energy is roughly what the even swelling would release, and hasn't been taken off.", "known_errors": "We found no sound measurement for this sort of guest and host, so these values are unchecked. In tests, a still finer mesh moved solution and binding energies by up to 0.07 eV (6%) in eight cases, harder datasets at 600 eV by up to 0.04 eV (1%) in six, and a self-consistent density moved five solution energies by up to 0.03 eV (1%). Seventeen metals' vacancies were within 3% of a second program's. The fine mesh's own correction can be 0.6 eV (20 to 60%), so the other methods, which borrow it, aren't wholly independent. The cell's size wasn't tested. Relaxation volumes come from the coarse mesh, and were up to 12% off for five interstitials, and probably about 20% for copper's vacancy, though one doubtful test gave 50%.", "doubts": ["Some of these results are doubtful; see the notes after them."], "host": {"name": "IrAl", "structure": "CsCl type", "space_group": "Pm-3m (221)", "r²SCAN lattice constants, Å": [2.994, 2.994, 2.994], "r²SCAN bulk modulus, under a uniform stretch with no relaxation, GPa": 253, "supercell": "108 sites, about 13 Å or more from their images", "formation energy, eV per atom": {"r²SCAN": -1.07, "r²SCAN+rVV10": -1.06, "PBEsol": -0.94, "RPBE": -0.94}, "r²SCAN mean Bader charges, e": {"Ir": -2.25, "Al": 2.25}}, "forms": {"as an interstitial": {"solution energy, eV": {"from Ar gas": {"static": {"r²SCAN": 15.08, "r²SCAN+rVV10": 14.98, "PBEsol": 14.02, "RPBE": 14.31}, "with zero-point energies": {"r²SCAN": 15.14, "r²SCAN+rVV10": 15.04, "PBEsol": 14.08, "RPBE": 14.38}}}, "agreement": "r²SCAN, r²SCAN+rVV10, PBEsol and RPBE put the static solution energy from Ar gas from 14.02 to 15.08 eV, a spread of 7% of r²SCAN's value.", "log₁₀ of the solubility in this form": {"under Ar": {"100 °C": {"r²SCAN": -210.6, "r²SCAN+rVV10": -209.2, "PBEsol": -196.2, "RPBE": -200.2}, "400 °C": {"r²SCAN": -119.6, "r²SCAN+rVV10": -118.9, "PBEsol": -111.7, "RPBE": -113.9}, "800 °C": {"r²SCAN": -77.4, "r²SCAN+rVV10": -76.9, "PBEsol": -72.4, "RPBE": -73.8}}}, "r²SCAN's lowest form": {"form": "The guest lies 1.67 Å from the nearest site, which is one of Ir.", "guest's nearest atoms' distances, Å": {"Al": [2.14, 2.14, 2.77, 2.77], "Ir": [2.21, 2.21]}, "guest's Bader charge, e": -0.46, "guest's Bader volume, Å³": 12.6, "quanta of the guest's vibrations, meV": [39, 40, 47], "relaxation volume, Å³": 29.3, "strain energy of the fixed cell, eV": 0.47, "atoms around the guest (x y z from it, Å)": "Al -1.03 0.00 -1.88; Al -1.03 0.00 1.88; Ir 1.05 1.95 0.00; Ir 1.05 -1.95 0.00; Al 2.34 0.00 -1.48; Al 2.34 0.00 1.48; Ir -2.41 -1.51 0.00; Ir -2.41 1.51 0.00; Ir 0.75 -1.51 2.95; Ir 0.75 1.51 -2.95; Ir 0.75 -1.51 -2.95; Ir 0.75 1.51 2.95; Al -0.76 -2.99 1.44; Al -0.76 2.99 -1.44; Al -0.76 2.99 1.44; Al -0.76 -2.99 -1.44"}}, "at the Al vacancy": {"lone vacancy's formation energy, eV": {"r²SCAN": 1.42, "r²SCAN+rVV10": 1.49, "PBEsol": 1.56, "RPBE": 1.27}, "solution energy, with the making of the vacancy, eV": {"from Ar gas": {"static": {"r²SCAN": 8.98, "r²SCAN+rVV10": 8.83, "PBEsol": 8.22, "RPBE": 8.58}, "with zero-point energies": {"r²SCAN": 9.03, "r²SCAN+rVV10": 8.89, "PBEsol": 8.27, "RPBE": 8.63}}}, "binding energy, eV": {"static": {"r²SCAN": 7.52, "r²SCAN+rVV10": 7.64, "PBEsol": 7.36, "RPBE": 7.01}, "with zero-point energies": {"r²SCAN": 7.53, "r²SCAN+rVV10": 7.65, "PBEsol": 7.37, "RPBE": 7.02}}, "agreement": "r²SCAN, r²SCAN+rVV10, PBEsol and RPBE put the static binding energy from 7.01 to 7.64 eV, a spread of 8% of r²SCAN's value.", "log₁₀ of the vacancies per host atom that would trap half of the guests": {"100 °C": {"r²SCAN": -101.0, "r²SCAN+rVV10": -102.6, "PBEsol": -98.9, "RPBE": -94.1}, "400 °C": {"r²SCAN": -55.7, "r²SCAN+rVV10": -56.7, "PBEsol": -54.6, "RPBE": -51.9}, "800 °C": {"r²SCAN": -34.8, "r²SCAN+rVV10": -35.3, "PBEsol": -34.0, "RPBE": -32.4}}, "in r²SCAN": {"form": "The guest is on a site of Al, 0.0 Å from its centre.", "guest's nearest atoms' distances, Å": {"Ir": [2.74, 2.74, 2.74, 2.74, 2.74, 2.74, 2.74, 2.74], "Al": [2.99, 2.99, 2.99, 2.99, 2.99, 2.99]}, "guest's Bader charge, e": -0.16, "guest's Bader volume, Å³": 12.9, "quanta of the guest's vibrations, meV": [35, 35, 35], "relaxation volume, Å³": 9.6, "strain energy of the fixed cell, eV": 0.05, "atoms around the guest (x y z from it, Å)": "Ir 1.58 -1.58 -1.58; Ir -1.58 1.58 -1.58; Ir 1.58 1.58 1.58; Ir -1.58 -1.58 -1.58; Ir 1.58 -1.58 1.58; Ir -1.58 1.58 1.58; Ir -1.58 -1.58 1.58; Ir 1.58 1.58 -1.58; Al -2.99 0.00 0.00; Al 0.00 0.00 2.99; Al 0.00 -2.99 0.00; Al 0.00 0.00 -2.99; Al 2.99 0.00 0.00; Al 0.00 2.99 0.00"}}, "at the Ir vacancy": {"lone vacancy's formation energy, eV": {"r²SCAN": 0.67, "r²SCAN+rVV10": 0.73, "PBEsol": 0.66, "RPBE": 0.59}, "solution energy, with the making of the vacancy, eV": {"from Ar gas": {"static": {"r²SCAN": 8.79, "r²SCAN+rVV10": 8.64, "PBEsol": 7.85, "RPBE": 8.34}, "with zero-point energies": {"r²SCAN": 8.83, "r²SCAN+rVV10": 8.68, "PBEsol": 7.89, "RPBE": 8.38}}}, "binding energy, eV": {"static": {"r²SCAN": 6.96, "r²SCAN+rVV10": 7.07, "PBEsol": 6.83, "RPBE": 6.57}, "with zero-point energies": {"r²SCAN": 6.99, "r²SCAN+rVV10": 7.09, "PBEsol": 6.85, "RPBE": 6.59}}, "agreement": "r²SCAN, r²SCAN+rVV10, PBEsol and RPBE put the static binding energy from 6.57 to 7.07 eV, a spread of 7% of r²SCAN's value.", "log₁₀ of the vacancies per host atom that would trap half of the guests": {"100 °C": {"r²SCAN": -93.9, "r²SCAN+rVV10": -95.3, "PBEsol": -92.1, "RPBE": -88.6}, "400 °C": {"r²SCAN": -52.0, "r²SCAN+rVV10": -52.8, "PBEsol": -51.0, "RPBE": -49.0}, "800 °C": {"r²SCAN": -32.5, "r²SCAN+rVV10": -33.0, "PBEsol": -31.9, "RPBE": -30.7}}, "in r²SCAN": {"form": "The guest is on a site of Ir, 0.0 Å from its centre.", "guest's nearest atoms' distances, Å": {"Al": [2.64, 2.64, 2.64, 2.64, 2.64, 2.64, 2.64, 2.64], "Ir": [3.06, 3.06, 3.06, 3.06, 3.06, 3.06]}, "guest's Bader charge, e": -0.4, "guest's Bader volume, Å³": 14.5, "quanta of the guest's vibrations, meV": [26, 26, 26], "relaxation volume, Å³": 9.5, "strain energy of the fixed cell, eV": 0.05, "atoms around the guest (x y z from it, Å)": "Al -1.52 1.52 1.52; Al 1.52 -1.52 1.52; Al -1.52 -1.52 -1.52; Al -1.52 -1.52 1.52; Al 1.52 1.52 -1.52; Al 1.52 1.52 1.52; Al -1.52 1.52 -1.52; Al 1.52 -1.52 -1.52; Ir 0.00 0.00 3.06; Ir -3.06 0.00 0.00; Ir 0.00 -3.06 0.00; Ir 3.06 0.00 0.00; Ir 0.00 0.00 -3.06; Ir 0.00 3.06 0.00"}}}, "notes_on_the_results": {"doubts": ["In r²SCAN, vacancies of all its elements, in the crystal's own proportions, cost only -0.02 eV each. So the real crystal is probably full of them, and the ideal one may describe it poorly.", "The fixed cell holds 0.47 eV of strain with the lowest interstitial, and in a larger one its energy would probably be lower by half of that or more."]}, "run_times": ["a perfect crystal, relaxed in r²SCAN in VASP, 4 runs (1 to 2 atoms): 28 to 86 s each on 32 vCPUs (AMD EPYC, Intel Xeon).", "a perfect crystal, relaxed in PBEsol in VASP, 3 runs (1 to 2 atoms): 27 to 42 s each on 32 vCPUs (AMD EPYC).", "a perfect crystal, relaxed in RPBE in VASP, 3 runs (1 to 2 atoms): 27 to 52 s each on 32 vCPUs (AMD EPYC).", "a perfect crystal, relaxed in r²SCAN+rVV10 in VASP, 3 runs (1 to 2 atoms): 52 to 92 s each on 32 vCPUs (AMD EPYC, Intel Xeon).", "a reference gas, relaxed in r²SCAN in VASP, with its vibrations (1 atoms): 55 s on 16 vCPUs (AMD EPYC).", "a reference gas, relaxed in PBEsol in VASP, with its vibrations (1 atoms): 25 s on 16 vCPUs (Intel Xeon).", "a reference gas, relaxed in RPBE in VASP, with its vibrations (1 atoms): 31 s on 16 vCPUs (AMD EPYC).", "a reference gas, relaxed in r²SCAN+rVV10 in VASP, with its vibrations (1 atoms): 80 s on 16 vCPUs (Intel Xeon).", "single points in r²SCAN and r²SCAN+rVV10 in VASP, with Bader charges by critic2, and r²SCAN's levels on the fine mesh, 7 runs (107 to 109 atoms): 1,821 to 3,781 s each on 32 vCPUs (AMD EPYC, Intel Xeon).", "a PBEsol single point in VASP, on the coarse mesh, 7 runs (107 to 109 atoms): 488 to 811 s each on 16 vCPUs (AMD EPYC, Intel Xeon).", "a RPBE single point in VASP, on the coarse mesh, 7 runs (107 to 109 atoms): 338 to 680 s each on 16 vCPUs (AMD EPYC, Intel Xeon).", "a search for forms and paths with the learned potential PET-OMat-S 1.0, which only proposes structures (109 atoms): 587 s on 8 vCPUs (AMD EPYC).", "a search for forms and paths with the learned potential PET-MAD-S 1.6, which only proposes structures (109 atoms): 777 s on 8 vCPUs (AMD EPYC).", "the choice of the next runs, with any further paths from the learned potential PET-OMat-S 1.0, 7 runs: 2 to 222 s each on 4 vCPUs (AMD EPYC, Intel Xeon).", "a r²SCAN single point in VASP, to screen a proposed structure, 11 runs (107 to 109 atoms): 387 to 704 s each on 16 vCPUs (AMD EPYC, Intel Xeon).", "a r²SCAN relaxation in VASP, with the guest's force constants, 4 runs (108 to 109 atoms): 1,293 to 2,879 s each on 32 vCPUs (AMD EPYC, Intel Xeon).", "a r²SCAN search for a saddle in VASP, with the guest's force constants and a descent to its ends, 4 runs (109 atoms): 1,637 to 6,804 s each on 32 vCPUs (AMD EPYC, Intel Xeon).", "PBEsol single points in VASP, with and without spin, 4 runs (108 to 109 atoms): 1,004 to 1,617 s each on 16 vCPUs (AMD EPYC, Intel Xeon).", "a search for single sites' forms with the learned potential PET-MAD-S 1.6, which only proposes structures, 2 runs (107 atoms): 294 to 433 s each on 4 vCPUs (AMD EPYC).", "a search for single sites' forms with the learned potential PET-OMat-S 1.0, which only proposes structures, 2 runs (107 atoms): 166 to 245 s each on 4 vCPUs (AMD EPYC).", "a r²SCAN relaxation in VASP, 2 runs (107 atoms): 640 to 984 s each on 32 vCPUs (AMD EPYC).", "a search for the guest's forms at a vacancy with the learned potential PET-OMat-S 1.0, which only proposes structures, 4 runs (108 atoms): 60 to 122 s each on 8 vCPUs (AMD EPYC).", "a search for the guest's forms at a vacancy with the learned potential PET-MAD-S 1.6, which only proposes structures, 2 runs (108 atoms): 116 to 216 s each on 8 vCPUs (AMD EPYC, Intel Xeon)."]}